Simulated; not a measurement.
{"series": "Diffusion of In along the Σ3 (111)[1-10] symmetric tilt boundary of metals", "what_changes": "the host", "about": "These values are gathered from the members' own records, and the series may have further members that aren't given here. A pair of members is compared in the methods that have both. The methods disagree on it if two put it in opposite orders, each by more than any stated margin, and it's otherwise too close to tell if one is within that margin. Signs are counted likewise. A percentage is null where the mean size is within the margin. Agreement between methods doesn't show that they're right.", "quantities": [{"quantity": "activation energy in the easiest direction, in eV", "methods_and_checks": ["r²SCAN forms and saddles in the DFT code, from a learned potential's search, with the other methods as single points on those structures, scaled to their own lattices. They're at 0 K, with one defect in a small periodic cell. Each activation energy counts from the lowest state in its own cell, so a boundary that binds the mover can have a higher one than the crystal and still carry more. H, B, C, N and O were made to travel only as interstitials. This sort missed its lab check, of activation energies in metals. Differences between guests in one metal were off by 0.41 eV, or 148% of their measured size. Differences between metals' self-diffusion were off by 0.50 eV, or 54% of their measured size. Most guests' measurements are of the triple product, which includes segregation, and were compared with the route's top over the guest in the perfect crystal. The median of three of our higher-energy boundaries stood for a polycrystal. Each was taken in its easiest direction, though a real polycrystal needs the harder ones too."], "members": [{"member": "Cu (fcc)", "r²SCAN": 1.67, "PBEsol": 1.77, "RPBE": 1.43}, {"member": "Mo (bcc)", "r²SCAN": 2.2, "PBEsol": 2.03, "RPBE": 2.01}], "agreement": {"margin": 0.05, "all methods": {"on_each_member's_sign": {"agree": 2, "disagree": 0}, "on_each_pair's_order": {"agree": 1, "disagree": 0}}, "PBEsol against r²SCAN": {"on_each_member's_sign": {"agree": 2, "disagree": 0}, "on_each_pair's_order": {"agree": 1, "disagree": 0}, "mean_difference": -0.035, "mean_absolute_difference_as_percent_of_the_mean_size": 7.0, "mean_absolute_difference_in_changes_between_members_as_percent_of_their_mean_size": 50.9}, "RPBE against r²SCAN": {"on_each_member's_sign": {"agree": 2, "disagree": 0}, "on_each_pair's_order": {"agree": 1, "disagree": 0}, "mean_difference": -0.215, "mean_absolute_difference_as_percent_of_the_mean_size": 11.1, "mean_absolute_difference_in_changes_between_members_as_percent_of_their_mean_size": 9.4}}}, {"quantity": "segregation energy of the lowest state, in eV (negative where it's bound)", "methods_and_checks": ["r²SCAN forms and saddles in the DFT code, from a learned potential's search, with the other methods as single points on those structures, scaled to their own lattices. They're at 0 K, with one defect in a small periodic cell. Each activation energy counts from the lowest state in its own cell, so a boundary that binds the mover can have a higher one than the crystal and still carry more. H, B, C, N and O were made to travel only as interstitials. This sort missed its lab check, of activation energies in metals. Differences between guests in one metal were off by 0.41 eV, or 148% of their measured size. Differences between metals' self-diffusion were off by 0.50 eV, or 54% of their measured size. Most guests' measurements are of the triple product, which includes segregation, and were compared with the route's top over the guest in the perfect crystal. The median of three of our higher-energy boundaries stood for a polycrystal. Each was taken in its easiest direction, though a real polycrystal needs the harder ones too."], "members": [{"member": "Cu (fcc)", "r²SCAN": 0.01, "PBEsol": 0.0, "RPBE": 0.01}, {"member": "Mo (bcc)", "r²SCAN": -1.16, "PBEsol": -1.03, "RPBE": -1.08}], "agreement": {"margin": 0.05, "all methods": {"on_each_member's_sign": {"agree": 1, "disagree": 0, "too_close_to_tell": 1}, "on_each_pair's_order": {"agree": 1, "disagree": 0}}, "PBEsol against r²SCAN": {"on_each_member's_sign": {"agree": 1, "disagree": 0, "too_close_to_tell": 1}, "on_each_pair's_order": {"agree": 1, "disagree": 0}, "mean_difference": 0.06, "mean_absolute_difference_as_percent_of_the_mean_size": 12.0, "mean_absolute_difference_in_changes_between_members_as_percent_of_their_mean_size": 12.0}, "RPBE against r²SCAN": {"on_each_member's_sign": {"agree": 1, "disagree": 0, "too_close_to_tell": 1}, "on_each_pair's_order": {"agree": 1, "disagree": 0}, "mean_difference": 0.04, "mean_absolute_difference_as_percent_of_the_mean_size": 6.8, "mean_absolute_difference_in_changes_between_members_as_percent_of_their_mean_size": 6.8}}}, {"quantity": "activation energy in the easiest direction less the perfect crystal's, in eV", "methods_and_checks": ["r²SCAN forms and saddles in the DFT code, from a learned potential's search, with the other methods as single points on those structures, scaled to their own lattices. They're at 0 K, with one defect in a small periodic cell. Each activation energy counts from the lowest state in its own cell, so a boundary that binds the mover can have a higher one than the crystal and still carry more. H, B, C, N and O were made to travel only as interstitials. This sort missed its lab check, of activation energies in metals. Differences between guests in one metal were off by 0.41 eV, or 148% of their measured size. Differences between metals' self-diffusion were off by 0.50 eV, or 54% of their measured size. Most guests' measurements are of the triple product, which includes segregation, and were compared with the route's top over the guest in the perfect crystal. The median of three of our higher-energy boundaries stood for a polycrystal. Each was taken in its easiest direction, though a real polycrystal needs the harder ones too."], "members": [{"member": "Cu (fcc)", "r²SCAN": -0.03, "PBEsol": -0.02, "RPBE": -0.03}, {"member": "Mo (bcc)", "r²SCAN": -1.9, "PBEsol": -1.91, "RPBE": -1.65}], "agreement": {"margin": 0.05, "all methods": {"on_each_member's_sign": {"agree": 1, "disagree": 0, "too_close_to_tell": 1}, "on_each_pair's_order": {"agree": 1, "disagree": 0}}, "PBEsol against r²SCAN": {"on_each_member's_sign": {"agree": 1, "disagree": 0, "too_close_to_tell": 1}, "on_each_pair's_order": {"agree": 1, "disagree": 0}, "mean_difference": 0.0, "mean_absolute_difference_as_percent_of_the_mean_size": 1.0, "mean_absolute_difference_in_changes_between_members_as_percent_of_their_mean_size": 1.1}, "RPBE against r²SCAN": {"on_each_member's_sign": {"agree": 1, "disagree": 0, "too_close_to_tell": 1}, "on_each_pair's_order": {"agree": 1, "disagree": 0}, "mean_difference": 0.125, "mean_absolute_difference_as_percent_of_the_mean_size": 13.0, "mean_absolute_difference_in_changes_between_members_as_percent_of_their_mean_size": 13.4}}}, {"quantity": "activation energy of that mover's dilute flux in the easiest direction less the perfect crystal's, in eV (with the segregation energy counted)", "methods_and_checks": ["r²SCAN forms and saddles in the DFT code, from a learned potential's search, with the other methods as single points on those structures, scaled to their own lattices. They're at 0 K, with one defect in a small periodic cell. Each activation energy counts from the lowest state in its own cell, so a boundary that binds the mover can have a higher one than the crystal and still carry more. H, B, C, N and O were made to travel only as interstitials. This sort missed its lab check, of activation energies in metals. Differences between guests in one metal were off by 0.41 eV, or 148% of their measured size. Differences between metals' self-diffusion were off by 0.50 eV, or 54% of their measured size. Most guests' measurements are of the triple product, which includes segregation, and were compared with the route's top over the guest in the perfect crystal. The median of three of our higher-energy boundaries stood for a polycrystal. Each was taken in its easiest direction, though a real polycrystal needs the harder ones too."], "members": [{"member": "Cu (fcc)", "r²SCAN": -0.02, "PBEsol": -0.02, "RPBE": -0.02}, {"member": "Mo (bcc)", "r²SCAN": -3.06, "PBEsol": -2.94, "RPBE": -2.74}], "agreement": {"margin": 0.05, "all methods": {"on_each_member's_sign": {"agree": 1, "disagree": 0, "too_close_to_tell": 1}, "on_each_pair's_order": {"agree": 1, "disagree": 0}}, "PBEsol against r²SCAN": {"on_each_member's_sign": {"agree": 1, "disagree": 0, "too_close_to_tell": 1}, "on_each_pair's_order": {"agree": 1, "disagree": 0}, "mean_difference": 0.06, "mean_absolute_difference_as_percent_of_the_mean_size": 3.9, "mean_absolute_difference_in_changes_between_members_as_percent_of_their_mean_size": 3.9}, "RPBE against r²SCAN": {"on_each_member's_sign": {"agree": 1, "disagree": 0, "too_close_to_tell": 1}, "on_each_pair's_order": {"agree": 1, "disagree": 0}, "mean_difference": 0.16, "mean_absolute_difference_as_percent_of_the_mean_size": 10.4, "mean_absolute_difference_in_changes_between_members_as_percent_of_their_mean_size": 10.5}}}]}